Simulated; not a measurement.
{"title": "Ordered monolayers of R–SH (R = dodecyl) on bare Ru(10-10)", "method": "Plane-wave PAW DFT in VASP 6.6.1, at 0 K with no vibrations. rev-vdW-DF2 relaxed the structures, and r²SCAN+rVV10, optB88-vdW and BEEF-vdW are single points on those. The three vdW-DFs use VASP's recommended PAW datasets at 500 eV, and r²SCAN+rVV10 harder ones at 600 eV. The single points have real-space projectors, a dipole correction and on a metal a finer mesh of k-points than the relaxations. Smearing is Gaussian, of 0.15 eV on a metal and otherwise 0.03, and energies are extrapolated to none. At each density, rigid molecules with extended chains were packed from random starts, the learned potential PET-MAD-S with D3 relaxed and varied the best of those, and DFT relaxed the lowest few. The free molecule is the lowest of up to four conformers, with its chain extended.", "known_errors": "This kind of calculation missed our marks against measured monolayers, each of which was compared at its measured density, or else at the one with the lowest energy per molecule. For 33 layers the change of work function was off by 0.5 to 0.6 eV (69 to 87%, by the functional), mostly too negative, which is about as poor as guessing one value. Only 8 of those were measured from a clean face, and there rev-vdW-DF2 was off by 0.4 eV (56%). The tilts of 22 were off by 23° (109%), mostly too large. The thicknesses of 13 were off by 18%, and the densities of 18 by 19%, both mostly too small. The energies are unchecked. A second, harder search of 55 random layers found a packing over 0.1 eV lower for 3 of them, by up to 0.3 eV (16%). It moved their changes of work function, which depend strongly on the packing, by about 0.14 eV (12%) on average, and by up to 1.6 eV. Finer k-points moved 16 layers' energies by at most 0.02 eV (0.3% on average). The layer is a perfect crystal with at most three molecules in its cell, on a flat face. So small a cell can space the heads unevenly, which overstates a layer's crowding. A real layer has disordered chains, domains and pinholes, and may rebuild the face, as thiolates do on Cu, Ag and Au by binding adatoms. The search started from the stated form of the head, with acidic protons free to move, so another form may be lower. No barrier to forming the layer, or to its falling apart, was calculated. The energies leave out the entropy that a gas loses on binding, and any solvent, so they don't by themselves say which density forms. ", "face": {"name": "bare Ru(10-10)", "made": "The slab was cut from the bulk crystal, with 8 atomic layers. The lowest 4 are held at the bulk's places. It keeps the lattice constants of r²SCAN+rVV10, and was relaxed again in each layer's own cell.", "caveat": "In r²SCAN+rVV10 this slab is slightly lower with weak magnetic moments, which are probably an artefact of the functional. The values here are with no spin."}, "molecule": {"formula": "C₁₂H₂₆S", "smiles": "SCCCCCCCCCCCC", "R": "dodecyl"}, "equation": "R–SH → RS* + ½ H₂", "notation": "* marks what is on the face, and a negative energy is downhill from the clean face and the gas. A tilt is from the face's normal, and the thickness runs from the clean face's highest atom to each molecule's highest, both other than H, and is averaged over the cell's molecules. The change of work function is that of the vacuum level over the face, against that under the slab.", "layers": [{"molecules_per_nm²": 4.36, "area_per_molecule_Å²": 22.9, "molecules_in_the_cell": 1, "k_points": "9×9", "energy_of_the_equation_per_molecule_eV": {"rev-vdW-DF2": -3.35, "r²SCAN+rVV10": -3.49, "optB88-vdW": -3.72, "BEEF-vdW": -2.78}, "energy_per_area_in_rev-vdW-DF2_eV_per_nm²": -14.6, "change_of_work_function_eV": {"rev-vdW-DF2": -1.1, "r²SCAN+rVV10": -1.01, "optB88-vdW": -1.07, "BEEF-vdW": -0.92}, "work_function_of_the_clean_slab_eV": {"rev-vdW-DF2": 5.04, "r²SCAN+rVV10": 4.83, "optB88-vdW": 5.05, "BEEF-vdW": 4.96}, "tilt_of_each_tail_degrees": [40], "thickness_Å": 13.5, "gauche_bonds_within_the_cell's_tails": 0, "each_molecule's_bonds_to_the_face_Å": ["S–Ru 2.35, S–Ru 2.35"], "packings_relaxed_with_the_potential": 61, "DFT's_other_packings_above_it_eV_per_molecule": [0.19, 0.22]}, {"molecules_per_nm²": 3.49, "area_per_molecule_Å²": 28.7, "molecules_in_the_cell": 2, "k_points": "5×7", "energy_of_the_equation_per_molecule_eV": {"rev-vdW-DF2": -3.3, "r²SCAN+rVV10": -3.48, "optB88-vdW": -3.6, "BEEF-vdW": -2.67}, "energy_per_area_in_rev-vdW-DF2_eV_per_nm²": -11.5, "change_of_work_function_eV": {"rev-vdW-DF2": -1.41, "r²SCAN+rVV10": -1.37, "optB88-vdW": -1.38, "BEEF-vdW": -1.26}, "work_function_of_the_clean_slab_eV": {"rev-vdW-DF2": 5.03, "r²SCAN+rVV10": 4.83, "optB88-vdW": 5.04, "BEEF-vdW": 4.95}, "tilt_of_each_tail_degrees": [50, 55], "thickness_Å": 11.2, "gauche_bonds_within_the_cell's_tails": 0, "each_molecule's_bonds_to_the_face_Å": ["S–Ru 2.30, S–Ru 2.31, S–Ru 2.32", "S–Ru 2.36, S–Ru 2.36"], "packings_relaxed_with_the_potential": 80, "DFT's_other_packings_above_it_eV_per_molecule": [0.02, 0.15]}], "between_the_densities": {"molecules_per_nm²_with_the_lowest_energy_per_molecule": {"rev-vdW-DF2": 4.36, "r²SCAN+rVV10": 4.36, "optB88-vdW": 4.36, "BEEF-vdW": 4.36}, "one_density_is_within_0.05_eV_of_the_lowest_in_every_method": true, "energy_of_each_added_molecule_eV": {"from 3.49 to 4.36 per nm²": {"rev-vdW-DF2": -3.6, "r²SCAN+rVV10": -3.6, "optB88-vdW": -4.2, "BEEF-vdW": -3.2}}, "note": "An added molecule's energy is a small difference between two layers, which magnifies their errors several times."}, "structure_of_one_layer": {"molecules_per_nm²": 4.36, "cell_Å": [[-2.697, 4.252, 0.0], [-2.697, -4.252, 0.0], [0.0, 0.0, 42.0]], "atoms_Å": ["Ru -2.70 -3.19 1.00 held", "Ru -1.35 -1.06 1.78 held", "Ru -4.05 1.06 3.34 held", "Ru -2.70 3.19 4.11 held", "Ru -2.70 1.06 5.73", "Ru -4.05 -1.07 6.50", "Ru -1.34 1.02 8.04", "Ru -2.73 -1.05 8.77", "Ru -2.70 1.06 1.00 held", "Ru -4.05 -1.06 1.78 held", "Ru -1.35 1.06 3.34 held", "Ru -2.70 -1.06 4.11 held", "Ru -2.70 -3.19 5.72", "Ru -1.35 -1.07 6.45", "Ru -4.05 1.10 8.03", "Ru -2.67 3.17 8.77", "S -1.35 3.11 10.71", "C -1.55 4.67 11.68", "C -2.82 4.59 12.51", "C -2.75 3.59 13.67", "C -4.07 3.45 14.41", "C -4.00 2.53 15.63", "C -5.35 2.33 16.32", "C -5.26 1.48 17.59", "C -6.62 1.24 18.26", "C -6.52 0.45 19.56", "C -7.88 0.21 20.22", "C -7.78 -0.55 21.55", "C -9.14 -0.77 22.21", "H -1.58 5.51 10.96", "H -0.65 4.78 12.31", "H -3.67 4.33 11.84", "H -3.05 5.59 12.91", "H -2.44 2.59 13.29", "H -1.96 3.90 14.37", "H -4.42 4.45 14.73", "H -4.84 3.07 13.71", "H -3.59 1.55 15.33", "H -3.27 2.95 16.36", "H -6.06 1.87 15.61", "H -5.78 3.32 16.58", "H -4.58 1.96 18.31", "H -4.80 0.50 17.35", "H -7.10 2.22 18.46", "H -7.29 0.72 17.55", "H -5.86 0.98 20.26", "H -6.03 -0.52 19.36", "H -8.53 -0.35 19.53", "H -8.38 1.18 20.39", "H -7.12 0.01 22.24", "H -7.28 -1.52 21.38", "H -9.82 -1.34 21.54", "H -9.64 0.19 22.43", "H -9.06 -1.33 23.15"]}, "run_times": ["rev-vdW-DF2 relaxation of a molecule in VASP, with the learned potential PET-MAD-S choosing the steps, 2 runs (39 atoms): 254 to 431 s each on 32 vCPUs (AMD EPYC).", "single points of a molecule in VASP, in rev-vdW-DF2, optB88-vdW, BEEF-vdW (39 atoms): 370 s on 32 vCPUs (AMD EPYC).", "single points of a molecule in VASP, in r²SCAN+rVV10 (39 atoms): 375 s on 32 vCPUs (AMD EPYC).", "rev-vdW-DF2 relaxation of a molecule in VASP, with the learned potential PET-MAD-S choosing the steps (2 atoms): 160 s on 8 vCPUs (AMD EPYC).", "single points of a molecule in VASP, in rev-vdW-DF2, optB88-vdW, BEEF-vdW (2 atoms): 206 s on 8 vCPUs (AMD EPYC).", "single points of a molecule in VASP, in r²SCAN+rVV10 (2 atoms): 183 s on 8 vCPUs (AMD EPYC).", "search over packings with the learned potential PET-MAD-S and D3 (54 atoms): 213 s on 16 vCPUs (AMD EPYC).", "rev-vdW-DF2 relaxation in VASP, with the learned potential PET-MAD-S choosing the steps, 6 runs (54 to 116 atoms): 1,112 to 6,177 s each on 32 vCPUs (AMD EPYC, Intel Xeon).", "rev-vdW-DF2 relaxation in VASP, with the learned potential PET-MAD-S choosing the steps, 5 runs (16 to 40 atoms): 984 to 3,657 s each on 16 vCPUs (AMD EPYC).", "single points in VASP, in rev-vdW-DF2, optB88-vdW, BEEF-vdW, 3 runs (54 to 116 atoms): 2,237 to 10,236 s each on 32 vCPUs (AMD EPYC).", "single points in VASP, in rev-vdW-DF2, optB88-vdW, BEEF-vdW, 3 runs (16 to 40 atoms): 3,137 to 15,067 s each on 16 vCPUs (AMD EPYC, Intel Xeon).", "single points in VASP, in r²SCAN+rVV10, 4 runs (16 to 116 atoms): 2,535 to 18,296 s each on 32 vCPUs (AMD EPYC, Intel Xeon).", "single points in VASP, in rev-vdW-DF2, with spin, 2 runs (54 to 116 atoms): 1,288 to 5,744 s each on 32 vCPUs (AMD EPYC, Intel Xeon).", "search over packings with the learned potential PET-MAD-S and D3 (116 atoms): 725 s on 32 vCPUs (AMD EPYC)."]}